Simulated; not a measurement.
{"formula": "Os3Al2Si3", "space_group": "P-1", "property": "effective masses", "method": {"name": "r²SCAN without spin–orbit coupling or phonons, as the bare bands' conductivity masses, averaged over each edge's carriers at 300 K", "program": "The DFT code and BoltzTraP2 26.3.1", "known_error": "We have no test on the edges of a gap that may lie between d levels, whose masses depend strongly on the functional."}, "notes": ["A carrier's mass is the harmonic mean over directions.", "The distance to the next band is the least at one k-point, among the states within 0.1 eV of the edge.", "Spin–orbit coupling on its heavy atoms can change the masses markedly.", "Coordinates of k are in the reciprocal axes of the conventional cell.", "The remaining notes are on the crystal's structure and ground state.", "In an intermetallic compound, boride, carbide or silicide of a transition metal, the gap in r²SCAN can be too wide as well as too narrow."], "values": {"electron_mass_mₑ": 0.89, "electron_masses_by_direction_mₑ": {"at 10° from [1−10]": 0.46, "at 12° from c": 1.0, "at 24° from [110]": 4.4}, "electron_density_of_states_mass_mₑ": 1.3, "effective_density_of_conduction_states_at_300_K_per_cm3": 3.6e+19, "conduction_bottom_at": "zone-boundary point k = (0, 0.5, 0)", "distance_to_the_next_conduction_band_eV": 0.53, "hole_mass_mₑ": 0.33, "hole_masses_by_direction_mₑ": {"at 20° from [1−10]": 0.19, "at 11° from c": 0.38, "at 15° from the normal to the bc plane": 0.8}, "hole_density_of_states_mass_mₑ": 0.38, "effective_density_of_valence_states_at_300_K_per_cm3": 5.8e+18, "valence_top_at": "zone-boundary point k = (0, 0.5, 0)", "distance_to_the_next_valence_band_eV": 0.56}, "structure": {"cell": {"a": 4.765, "b": 6.693, "c": 7.889, "alpha": 103.27, "beta": 106.27, "gamma": 100.35}, "sites": [["Os", "2i", 0.0417, 0.288, 0.4258], ["Os", "2i", 0.1408, 0.3205, 0.0591], ["Os", "2i", 0.367, 0.0244, 0.2341], ["Al", "2i", 0.0475, 0.6448, 0.2658], ["Al", "2i", 0.4262, 0.6736, 0.064], ["Si", "2i", 0.1956, 0.9767, 0.8901], ["Si", "2i", 0.2644, 0.0226, 0.521], ["Si", "2i", 0.4592, 0.585, 0.6474]], "relaxed_in": "r²SCAN", "starting_structure": "a guess, made by putting other elements into another crystal's structure, and relaxing or resizing it with learned potentials"}, "ground_state": {"method": "r²SCAN", "program": "dft", "energy_above_hull_meV_per_atom": 0, "magnetic_order": "none"}, "run_times": {"this_property": ["r²SCAN single point with band energies, 5 runs (16 atoms, 120 k-points): from 7 s (bands at 262 k-points) to 39 s (bands at 270 k-points) on 16 vCPUs, summing to 92 s.", "BoltzTraP2, band interpolation and Boltzmann transport (16 atoms, 4 bands, 640 irreducible k-points): 16 s on 4 vCPUs (Intel Xeon).", "Together these used 26 vCPU-minutes."]}}